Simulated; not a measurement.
{"material": "A monolayer of NbOF₂, of NbOI₂'s type, with 180° walls", "series": ["180° walls in monolayers of NbOI₂'s type, with X and F: the element X changes", "180° walls in monolayers of NbOI₂'s type, with Nb and X: the element X changes"], "method": "Plane-wave PAW DFT in VASP, with static nuclei and no spin or spin–orbit coupling, for a free-standing layer. The layer's type of structure is assumed, and it may never have been made in that form. Stripes of the two polarities, with two uncharged walls along the first lattice vector, are relaxed in r²SCAN+rVV10 and PBEsol, each on its own uniform layer's lattice, at 700 eV and 7×2 k-points in the wider cell. The starts aren't shaken, so a wall may be at a minimum or at the top of its barrier to motion, and no reconstruction was searched for. The FFT grids are set by hand, so that compared runs share them, and VASP warns wherever one is under its accurate size.", "definitions": "The layer has metal–oxygen chains along x, which halogens bridge along y, in a rectangular cell of 8 atoms. Its polar shift is the metals' along x, from midway between their oxygens. The pairing is the difference between the long and short metal–metal distances along y. A wall's energy is half the stripes' over the uniform layer's in the same cell, per length, and is negative if stripes are preferred. It's a lone wall's only where the stripes reach nearly the whole uniform shift. Its width is twice the uniform shift over the steepest gradient between rows, and so can't be much under their spacing.", "known_errors": ["These walls weren't checked against measurements. Their energy follows the depth of the polar well, which differs widely between the methods."], "walls that start within a pair of chains, in a period of 2 cells": {"energy_of_a_wall_meV_per_A": {"r²SCAN+rVV10": -1.31, "PBEsol": -1.79}, "share_of_the_uniform_shift_that_the_stripes_reach": {"r²SCAN+rVV10": 1.08, "PBEsol": 1.09}, "r²SCAN+rVV10": {"distance_between_walls_A": 5.9, "polar_shift_of_each_row_A": [-0.089, 0.089, 0.089, -0.089], "polar_shift_with_no_walls_A": 0.083}}, "walls that start within a pair of chains, in a period of 4 cells": {"energy_of_a_wall_meV_per_A": {"r²SCAN+rVV10": -1.31, "PBEsol": -1.79}, "width_A": {"r²SCAN+rVV10": 2.5, "PBEsol": 2.5}, "share_of_the_uniform_shift_that_the_stripes_reach": {"r²SCAN+rVV10": 1.09, "PBEsol": 1.09}, "r²SCAN+rVV10": {"distance_between_walls_A": 11.9, "polar_shift_of_each_row_A": [-0.09, 0.09, 0.083, 0.083, 0.09, -0.09, -0.083, -0.083], "polar_shift_with_no_walls_A": 0.083}}, "walls that start between two pairs of chains, in a period of 2 cells": {"energy_of_a_wall_meV_per_A": {"r²SCAN+rVV10": -1.75, "PBEsol": -0.96}, "share_of_the_uniform_shift_that_the_stripes_reach": {"r²SCAN+rVV10": 1.13, "PBEsol": 1.08}, "r²SCAN+rVV10": {"distance_between_walls_A": 5.9, "polar_shift_of_each_row_A": [-0.093, -0.093, 0.093, 0.093], "polar_shift_with_no_walls_A": 0.083}}, "walls that start between two pairs of chains, in a period of 4 cells": {"energy_of_a_wall_meV_per_A": {"r²SCAN+rVV10": -1.75, "PBEsol": -0.96}, "width_A": {"r²SCAN+rVV10": 2.8, "PBEsol": 3.0}, "share_of_the_uniform_shift_that_the_stripes_reach": {"r²SCAN+rVV10": 1.14, "PBEsol": 1.08}, "r²SCAN+rVV10": {"distance_between_walls_A": 11.9, "polar_shift_of_each_row_A": [-0.083, -0.094, 0.094, 0.083, 0.083, 0.094, -0.094, -0.083], "polar_shift_with_no_walls_A": 0.083}}, "lower_wall_in_the_wider_stripes": {"r²SCAN+rVV10": "between two pairs of chains", "PBEsol": "within a pair of chains"}, "methods_agree_on_its_energy's_sign": "yes", "r²SCAN+rVV10_structure_of_the_wider_stripes_with_walls_between_two_pairs_of_chains": {"cell_A": [[3.8401, 0.0, 0.0], [0.0, 23.7024, 0.0], [0.0, 0.0, 18.0]], "fractional_positions": {"Nb": "0.9749 0.9433 0.5000; 0.9730 0.0567 0.5000; 0.0524 0.1933 0.5000; 0.0505 0.3067 0.5000; 0.0505 0.4433 0.5000; 0.0524 0.5567 0.5000; 0.9730 0.6933 0.5000; 0.9749 0.8067 0.5000", "O": "0.4966 0.9397 0.5000; 0.4976 0.0604 0.5000; 0.5279 0.1896 0.5000; 0.5288 0.3103 0.5000; 0.5288 0.4397 0.5000; 0.5279 0.5604 0.5000; 0.4976 0.6896 0.5000; 0.4966 0.8103 0.5000", "F": "0.9996 0.0001 0.5876; 0.9996 0.0001 0.4124; 0.0127 0.1250 0.5735; 0.0127 0.1250 0.4265; 0.0259 0.2499 0.5876; 0.0259 0.2499 0.4124; 0.0225 0.3750 0.5736; 0.0225 0.3750 0.4264; 0.0259 0.5001 0.5876; 0.0259 0.5001 0.4124; 0.0127 0.6250 0.5735; 0.0127 0.6250 0.4265; 0.9996 0.7499 0.5876; 0.9996 0.7499 0.4124; 0.0029 0.8750 0.5736; 0.0029 0.8750 0.4264"}}, "notes_on_the_results": {"doubts": ["No result for LDA: The layer has no polar well, and so no wall."]}, "run_times": ["r²SCAN+rVV10 relaxation in VASP, 5 runs (8 atoms): 444 to 2,170 s each on 16 vCPUs (AMD EPYC).", "r²SCAN+rVV10 relaxation in VASP, 10 runs (8 to 32 atoms): 357 to 10,353 s each on 32 vCPUs (AMD EPYC, Intel Xeon).", "PBEsol relaxation in VASP, 2 runs (8 atoms): 300 to 1,127 s each on 8 vCPUs (Intel Xeon).", "PBEsol relaxation in VASP, 4 runs (8 to 16 atoms): 306 to 1,430 s each on 16 vCPUs (AMD EPYC).", "PBEsol relaxation in VASP, 5 runs (32 atoms): 839 to 3,249 s each on 32 vCPUs (AMD EPYC, Intel Xeon).", "LDA relaxation in VASP, 2 runs (8 atoms): 162 to 1,222 s each on 8 vCPUs (AMD EPYC)."]}